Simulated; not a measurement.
{"series": "Selective deposition: each precursor on a layer of BuSH [butanethiol] on bare Ru(0001)", "what_changes": "the precursor", "about": "These values are gathered from the members' own records, and the series may have further members that aren't given here. A pair of members is compared in the methods that have both. The methods disagree on it if two put it in opposite orders, each by more than any stated margin, and it's otherwise too close to tell if one is within that margin. Signs are counted likewise. A percentage is null where the mean size is within the margin. Agreement between methods doesn't show that they're right.", "quantities": [{"quantity": "the whole precursor's adsorption energy on the full layer, in eV", "methods_and_checks": ["Plane-wave PAW DFT on slabs in the DFT code. Learned potentials proposed the structures, r²SCAN+rVV10 converged them, and any other method is a single point on those. Energies have no zero-point terms. Each member has the fastest of its searched reactions, by transition-state theory at 250 °C and 10 Pa, so the sort can change along the series. A product can fall back until its by-product leaves, or until a further step uses it up, which is assumed to take a second. An H atom that splits off an arriving molecule on a metal is assumed not to return. The layer is one packing in a small periodic cell, on an ideal slab, and a missing molecule repeats in every cell. A real layer has a range of gaps, and boundaries and dirt, and can spread aside to make room. A co-reactant can also change it, as by hydrolysing a silane's remaining ligands. So these numbers don't say whether a real film grows. No barrier in a layer has been checked against a measurement. Forty cases on layers were searched again, from another seed and with twice the effort. In r²SCAN+rVV10, 76 bound states moved by 0.06 eV on average (5% of the binding), and three were lower by 0.2 to 0.9 eV. 126 reactions' tops moved by 0.15 eV (13% of their mean distance from the gas's level): 12 were lower by 0.2 to 1.3 eV, and 14 higher by 0.2 to 1.0. So the fastest rate at 250 °C moved over a hundredfold on 17 of 75 faces. Both searches share their potentials and their rules for sites, and can miss the same path. These are calculated steps on ideal slabs, and no forecast of whether or where a film grows, even where the methods agree. A rule that we built on such steps called 22 of 50 published cases of selective deposition rightly (44%), where always saying “no selectivity” gets 25."], "members": [{"member": "Al(iBu)₃ [triisobutylaluminium]", "r²SCAN+rVV10": -0.7, "rev-vdW-DF2": -0.61, "optB88-vdW": -0.98}, {"member": "AlCl₃ [aluminium trichloride]", "r²SCAN+rVV10": -0.51, "rev-vdW-DF2": -0.39, "optB88-vdW": -0.53}, {"member": "AlEt₃ [triethylaluminium]", "r²SCAN+rVV10": -0.55, "rev-vdW-DF2": -0.48, "optB88-vdW": -0.7}, {"member": "AlH₃(NMe₃) [trihydrido(trimethylamine)aluminium]", "r²SCAN+rVV10": -0.32, "rev-vdW-DF2": -0.29, "optB88-vdW": -0.43}, {"member": "AlMe₂(OiPr) [isopropoxodimethylaluminium]", "r²SCAN+rVV10": -0.46, "rev-vdW-DF2": -0.38, "optB88-vdW": -0.58}, {"member": "AlMe₃ [trimethylaluminium]", "r²SCAN+rVV10": -0.45, "rev-vdW-DF2": -0.35, "optB88-vdW": -0.51}, {"member": "CoCp(CO)₂ [dicarbonyl(cyclopentadienyl)cobalt]", "r²SCAN+rVV10": -0.4, "rev-vdW-DF2": -0.33, "optB88-vdW": -0.52}, {"member": "Hf(MeCp)₂Me₂ [dimethylbis(methylcyclopentadienyl)hafnium]", "r²SCAN+rVV10": -0.6, "rev-vdW-DF2": -0.51, "optB88-vdW": -0.8}, {"member": "Hf(NEtMe)₄ [tetrakis(ethylmethylamido)hafnium]", "r²SCAN+rVV10": -0.68, "rev-vdW-DF2": -0.58, "optB88-vdW": -0.91}, {"member": "Hf(NMe₂)₄ [tetrakis(dimethylamido)hafnium]", "r²SCAN+rVV10": -0.58, "rev-vdW-DF2": -0.49, "optB88-vdW": -0.75}, {"member": "Hf(NO₃)₄ [tetrakis(nitrato)hafnium]", "note": "It's held by a transfer of charge, with no bond, and so this depends on its coverage.", "r²SCAN+rVV10": -0.78, "rev-vdW-DF2": -0.79, "optB88-vdW": -1.03}, {"member": "Hf(OiPr)₄ [tetraisopropoxohafnium]", "r²SCAN+rVV10": -0.85, "rev-vdW-DF2": -0.72, "optB88-vdW": -1.12}, {"member": "Hf(OtBu)₄ [tetrakis(tert-butoxo)hafnium]", "r²SCAN+rVV10": -0.78, "rev-vdW-DF2": -0.65, "optB88-vdW": -1.08}, {"member": "HfCp(NMe₂)₃ [(cyclopentadienyl)tris(dimethylamido)hafnium]", "r²SCAN+rVV10": -0.7, "rev-vdW-DF2": -0.59, "optB88-vdW": -0.9}, {"member": "HfCp(OMe)₃ [(cyclopentadienyl)trimethoxohafnium]", "r²SCAN+rVV10": -0.55, "rev-vdW-DF2": -0.45, "optB88-vdW": -0.71}, {"member": "HfCp₂Me₂ [bis(cyclopentadienyl)dimethylhafnium]", "r²SCAN+rVV10": -0.56, "rev-vdW-DF2": -0.48, "optB88-vdW": -0.73}, {"member": "HfI₄ [hafnium tetraiodide]", "r²SCAN+rVV10": -0.46, "rev-vdW-DF2": -0.4, "optB88-vdW": -0.61}, {"member": "MoCl₅ [molybdenum pentachloride]", "note": "It's held by a transfer of charge, with no bond, and so this depends on its coverage.", "r²SCAN+rVV10": -1.62, "rev-vdW-DF2": -1.33, "optB88-vdW": -1.54}, {"member": "MoO₂Cl₂ [dichlorodioxomolybdenum]", "note": "It binds more strongly beyond a barrier to its entry.", "r²SCAN+rVV10": -0.64, "rev-vdW-DF2": -0.57, "optB88-vdW": -0.76}, {"member": "Rh(acac)₃ [tris(acetylacetonato)rhodium]", "r²SCAN+rVV10": -0.66, "rev-vdW-DF2": -0.54, "optB88-vdW": -0.86}, {"member": "Ru(EtCp)(NC₄H₄) [(ethylcyclopentadienyl)(pyrrolyl)ruthenium]", "r²SCAN+rVV10": -0.51, "rev-vdW-DF2": -0.44, "optB88-vdW": -0.69}, {"member": "Ru(EtCp)(dmpd) [(2,4-dimethylpentadienyl)(ethylcyclopentadienyl)ruthenium]", "r²SCAN+rVV10": -0.54, "rev-vdW-DF2": -0.44, "optB88-vdW": -0.7}, {"member": "Ru(EtCp)₂ [bis(ethylcyclopentadienyl)ruthenium]", "r²SCAN+rVV10": -0.57, "rev-vdW-DF2": -0.49, "optB88-vdW": -0.75}, {"member": "Ru(acac)₃ [tris(acetylacetonato)ruthenium]", "r²SCAN+rVV10": -0.77, "rev-vdW-DF2": -0.7, "optB88-vdW": -1.03}, {"member": "Ru(chd)(CO)₃ [tricarbonyl(1,3-cyclohexadiene)ruthenium]", "r²SCAN+rVV10": -0.47, "rev-vdW-DF2": -0.39, "optB88-vdW": -0.61}, {"member": "Ru(dmbd)(CO)₃ [tricarbonyl(2,3-dimethylbutadiene)ruthenium]", "r²SCAN+rVV10": -0.5, "rev-vdW-DF2": -0.39, "optB88-vdW": -0.63}, {"member": "Ru(tmm)(CO)₃ [tricarbonyl(trimethylenemethane)ruthenium]", "r²SCAN+rVV10": -0.4, "rev-vdW-DF2": -0.31, "optB88-vdW": -0.5}, {"member": "RuCpEt(CO)₂ [dicarbonyl(cyclopentadienyl)(ethyl)ruthenium]", "r²SCAN+rVV10": -0.41, "rev-vdW-DF2": -0.3, "optB88-vdW": -0.49}, {"member": "RuCp₂ [bis(cyclopentadienyl)ruthenium]", "r²SCAN+rVV10": -0.52, "rev-vdW-DF2": -0.52, "optB88-vdW": -0.76}, {"member": "RuO₄ [ruthenium tetroxide]", "note": "It binds more strongly beyond a barrier to its entry. It's held by a transfer of charge, with no bond, and so this depends on its coverage.", "r²SCAN+rVV10": -1.23, "rev-vdW-DF2": -0.99, "optB88-vdW": -1.19}, {"member": "SiH(NMe₂)₃ [tris(dimethylamino)silane]", "r²SCAN+rVV10": -0.54, "rev-vdW-DF2": -0.46, "optB88-vdW": -0.72}, {"member": "SiH₂(NEt₂)₂ [bis(diethylamino)silane]", "r²SCAN+rVV10": -0.61, "rev-vdW-DF2": -0.53, "optB88-vdW": -0.81}, {"member": "SiH₃(NiPr₂) [(diisopropylamino)silane]", "r²SCAN+rVV10": -0.41, "rev-vdW-DF2": -0.33, "optB88-vdW": -0.52}, {"member": "Ta(NtBu)(NMe₂)₃ [(tert-butylimido)tris(dimethylamido)tantalum]", "r²SCAN+rVV10": -0.75, "rev-vdW-DF2": -0.65, "optB88-vdW": -0.98}, {"member": "TaCl₅ [tantalum pentachloride]", "r²SCAN+rVV10": -0.66, "rev-vdW-DF2": -0.59, "optB88-vdW": -0.8}, {"member": "Ti(NMe₂)₄ [tetrakis(dimethylamido)titanium]", "r²SCAN+rVV10": -0.62, "rev-vdW-DF2": -0.52, "optB88-vdW": -0.81}, {"member": "TiBr₄ [titanium tetrabromide]", "r²SCAN+rVV10": -0.77, "rev-vdW-DF2": -0.65, "optB88-vdW": -0.85}, {"member": "TiCl₄ [titanium tetrachloride]", "r²SCAN+rVV10": -0.66, "rev-vdW-DF2": -0.59, "optB88-vdW": -0.77}]}, {"quantity": "the energy of the fastest reaction's top on the full layer, from the reactants, in eV"}, {"quantity": "the whole precursor's adsorption energy on the layer with one molecule missing, in eV", "methods_and_checks": ["Plane-wave PAW DFT on slabs in the DFT code. Learned potentials proposed the structures, r²SCAN+rVV10 converged them, and any other method is a single point on those. Energies have no zero-point terms. Each member has the fastest of its searched reactions, by transition-state theory at 250 °C and 10 Pa, so the sort can change along the series. A product can fall back until its by-product leaves, or until a further step uses it up, which is assumed to take a second. An H atom that splits off an arriving molecule on a metal is assumed not to return. The layer is one packing in a small periodic cell, on an ideal slab, and a missing molecule repeats in every cell. A real layer has a range of gaps, and boundaries and dirt, and can spread aside to make room. A co-reactant can also change it, as by hydrolysing a silane's remaining ligands. So these numbers don't say whether a real film grows. No barrier in a layer has been checked against a measurement. Forty cases on layers were searched again, from another seed and with twice the effort. In r²SCAN+rVV10, 76 bound states moved by 0.06 eV on average (5% of the binding), and three were lower by 0.2 to 0.9 eV. 126 reactions' tops moved by 0.15 eV (13% of their mean distance from the gas's level): 12 were lower by 0.2 to 1.3 eV, and 14 higher by 0.2 to 1.0. So the fastest rate at 250 °C moved over a hundredfold on 17 of 75 faces. Both searches share their potentials and their rules for sites, and can miss the same path. These are calculated steps on ideal slabs, and no forecast of whether or where a film grows, even where the methods agree. A rule that we built on such steps called 22 of 50 published cases of selective deposition rightly (44%), where always saying “no selectivity” gets 25."], "members": [{"member": "Al(iBu)₃ [triisobutylaluminium]", "r²SCAN+rVV10": -0.79, "rev-vdW-DF2": -0.69, "optB88-vdW": -1.16}, {"member": "AlCl₃ [aluminium trichloride]", "r²SCAN+rVV10": -2.21, "rev-vdW-DF2": -2.02, "optB88-vdW": -2.13}, {"member": "AlEt₃ [triethylaluminium]", "r²SCAN+rVV10": -0.57, "rev-vdW-DF2": -0.45, "optB88-vdW": -0.68}, {"member": "AlH₃(NMe₃) [trihydrido(trimethylamine)aluminium]", "r²SCAN+rVV10": -0.47, "rev-vdW-DF2": -0.44, "optB88-vdW": -0.64}, {"member": "AlMe₂(OiPr) [isopropoxodimethylaluminium]", "r²SCAN+rVV10": -0.57, "rev-vdW-DF2": -0.5, "optB88-vdW": -0.77}, {"member": "AlMe₃ [trimethylaluminium]", "r²SCAN+rVV10": -0.42, "rev-vdW-DF2": -0.37, "optB88-vdW": -0.56}, {"member": "CoCp(CO)₂ [dicarbonyl(cyclopentadienyl)cobalt]", "note": "It binds more strongly beyond a barrier to its entry.", "r²SCAN+rVV10": -0.65, "rev-vdW-DF2": -0.41, "optB88-vdW": -0.75}, {"member": "Hf(MeCp)₂Me₂ [dimethylbis(methylcyclopentadienyl)hafnium]", "r²SCAN+rVV10": -0.7, "rev-vdW-DF2": -0.63, "optB88-vdW": -0.95}, {"member": "Hf(NEtMe)₄ [tetrakis(ethylmethylamido)hafnium]", "r²SCAN+rVV10": -0.74, "rev-vdW-DF2": -0.63, "optB88-vdW": -1.01}, {"member": "Hf(NMe₂)₄ [tetrakis(dimethylamido)hafnium]", "r²SCAN+rVV10": -0.66, "rev-vdW-DF2": -0.6, "optB88-vdW": -0.93}, {"member": "Hf(NO₃)₄ [tetrakis(nitrato)hafnium]", "note": "It's held by a transfer of charge, with no bond, and so this depends on its coverage.", "r²SCAN+rVV10": -1.04, "rev-vdW-DF2": -0.99, "optB88-vdW": -1.31}, {"member": "Hf(OiPr)₄ [tetraisopropoxohafnium]", "r²SCAN+rVV10": -1.04, "rev-vdW-DF2": -0.85, "optB88-vdW": -1.38}, {"member": "Hf(OtBu)₄ [tetrakis(tert-butoxo)hafnium]", "r²SCAN+rVV10": -0.83, "rev-vdW-DF2": -0.72, "optB88-vdW": -1.14}, {"member": "HfCp(NMe₂)₃ [(cyclopentadienyl)tris(dimethylamido)hafnium]", "r²SCAN+rVV10": -0.74, "rev-vdW-DF2": -0.6, "optB88-vdW": -0.93}, {"member": "HfCp(OMe)₃ [(cyclopentadienyl)trimethoxohafnium]", "r²SCAN+rVV10": -0.73, "rev-vdW-DF2": -0.54, "optB88-vdW": -0.93}, {"member": "HfCp₂Me₂ [bis(cyclopentadienyl)dimethylhafnium]", "r²SCAN+rVV10": -0.66, "rev-vdW-DF2": -0.61, "optB88-vdW": -0.89}, {"member": "HfI₄ [hafnium tetraiodide]", "note": "It binds more strongly beyond a barrier to its entry.", "r²SCAN+rVV10": -0.72, "rev-vdW-DF2": -0.64, "optB88-vdW": -0.97}, {"member": "MoCl₅ [molybdenum pentachloride]", "note": "It binds more strongly beyond a barrier to its entry. It's held by a transfer of charge, with no bond, and so this depends on its coverage.", "r²SCAN+rVV10": -2.11, "rev-vdW-DF2": -1.66, "optB88-vdW": -1.95}, {"member": "MoO₂Cl₂ [dichlorodioxomolybdenum]", "note": "It binds more strongly beyond a barrier to its entry. It's held by a transfer of charge, with no bond, and so this depends on its coverage.", "r²SCAN+rVV10": -0.99, "rev-vdW-DF2": -0.82, "optB88-vdW": -1.06}, {"member": "Rh(acac)₃ [tris(acetylacetonato)rhodium]", "r²SCAN+rVV10": -0.87, "rev-vdW-DF2": -0.69, "optB88-vdW": -1.18}, {"member": "Ru(EtCp)(NC₄H₄) [(ethylcyclopentadienyl)(pyrrolyl)ruthenium]", "r²SCAN+rVV10": -0.64, "rev-vdW-DF2": -0.57, "optB88-vdW": -0.88}, {"member": "Ru(EtCp)(dmpd) [(2,4-dimethylpentadienyl)(ethylcyclopentadienyl)ruthenium]", "r²SCAN+rVV10": -0.63, "rev-vdW-DF2": -0.55, "optB88-vdW": -0.82}, {"member": "Ru(EtCp)₂ [bis(ethylcyclopentadienyl)ruthenium]", "r²SCAN+rVV10": -0.68, "rev-vdW-DF2": -0.61, "optB88-vdW": -0.92}, {"member": "Ru(acac)₃ [tris(acetylacetonato)ruthenium]", "r²SCAN+rVV10": -0.91, "rev-vdW-DF2": -0.81, "optB88-vdW": -1.34}, {"member": "Ru(chd)(CO)₃ [tricarbonyl(1,3-cyclohexadiene)ruthenium]", "r²SCAN+rVV10": -0.49, "rev-vdW-DF2": -0.4, "optB88-vdW": -0.66}, {"member": "Ru(dmbd)(CO)₃ [tricarbonyl(2,3-dimethylbutadiene)ruthenium]", "r²SCAN+rVV10": -0.6, "rev-vdW-DF2": -0.53, "optB88-vdW": -0.81}, {"member": "Ru(tmm)(CO)₃ [tricarbonyl(trimethylenemethane)ruthenium]", "r²SCAN+rVV10": -0.52, "rev-vdW-DF2": -0.46, "optB88-vdW": -0.69}, {"member": "RuCpEt(CO)₂ [dicarbonyl(cyclopentadienyl)(ethyl)ruthenium]", "r²SCAN+rVV10": -0.6, "rev-vdW-DF2": -0.53, "optB88-vdW": -0.81}, {"member": "RuCp₂ [bis(cyclopentadienyl)ruthenium]", "r²SCAN+rVV10": -0.58, "rev-vdW-DF2": -0.43, "optB88-vdW": -0.67}, {"member": "RuO₄ [ruthenium tetroxide]", "r²SCAN+rVV10": -2.43, "rev-vdW-DF2": -1.92, "optB88-vdW": -2.16}, {"member": "SiH(NMe₂)₃ [tris(dimethylamino)silane]", "r²SCAN+rVV10": -0.6, "rev-vdW-DF2": -0.53, "optB88-vdW": -0.82}, {"member": "SiH₂(NEt₂)₂ [bis(diethylamino)silane]", "r²SCAN+rVV10": -0.63, "rev-vdW-DF2": -0.59, "optB88-vdW": -0.91}, {"member": "SiH₃(NiPr₂) [(diisopropylamino)silane]", "r²SCAN+rVV10": -0.54, "rev-vdW-DF2": -0.52, "optB88-vdW": -0.76}, {"member": "Ta(NtBu)(NMe₂)₃ [(tert-butylimido)tris(dimethylamido)tantalum]", "r²SCAN+rVV10": -0.78, "rev-vdW-DF2": -0.67, "optB88-vdW": -1.03}, {"member": "Ti(NMe₂)₄ [tetrakis(dimethylamido)titanium]", "r²SCAN+rVV10": -0.63, "rev-vdW-DF2": -0.56, "optB88-vdW": -0.86}, {"member": "TiBr₄ [titanium tetrabromide]", "note": "It binds more strongly beyond a barrier to its entry. It's held by a transfer of charge, with no bond, and so this depends on its coverage.", "r²SCAN+rVV10": -1.1, "rev-vdW-DF2": -0.83, "optB88-vdW": -1.11}, {"member": "TiCl₄ [titanium tetrachloride]", "note": "It binds more strongly beyond a barrier to its entry. It's held by a transfer of charge, with no bond, and so this depends on its coverage.", "r²SCAN+rVV10": -1.08, "rev-vdW-DF2": -0.84, "optB88-vdW": -1.07}]}, {"quantity": "the energy of the fastest reaction's top on the layer with one molecule missing, from the reactants, in eV"}]}